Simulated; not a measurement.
{"property": "how strain changes a point defect's energies", "host": "zircon-type ZrSiO4", "formula": "ZrSiO4", "defect": "a vacancy of O paired with a vacancy of Si", "symbol": "v_O–v_Si", "method": "Plane-wave PAW DFT, in a supercell of 180 sites with one k-point away from Γ, Gaussian smearing of 0.01 eV and no symmetry, at 0 K and without vibrations, dispersion or spin–orbit coupling. Each charge starts from its own lowest site, structure and spin, which a search of many sites, rebonded shapes and random moves had found in r²SCAN and HSE06, without strain and with an older build. HSE06 relaxed the atoms to 0.005 eV/Å without strain, and to 0.01 at each strain of the series. DD-r²SCAN and r²SCAN each moved the atoms again, without strain. Each method has its own lattice and elastic constants, and its cutoff's middle is 510 eV in HSE06, 570 eV in DD-r²SCAN and 570 eV in r²SCAN. DD-r²SCAN is a dielectric-dependent global hybrid on r²SCAN, whose 25.7% of exact exchange is the inverse of r²SCAN's optical permittivity. Each relaxed cell was searched for lower electronic states, with an open shell's net spin held. A strained one starts from the unstrained structure and magnetic order, so another form may come lower under strain. Dipoles come from the stress less the perfect supercell's, averaged over the defect's own symmetry. Charged formation energies have Kumagai and Oba's correction, with r²SCAN's static permittivity and its slope in the strain. Their dipoles take the band edge's own slope, in place of the program's estimated offset.", "known_error": "Against measurements, and as a share of their mean size, HSE06 missed the volumes of 12 dopants in Si, Ge, GaAs and diamond by 20% on average, the pressure shifts of 16 levels in Si, Ge, GaAs and InP by 19%, and the traceless dipoles of 6 defects in Si and diamond by 26%, with every clear sign right. Most of those levels' shifts are largely the band's own. No other host was checked, and so no oxide or nitride.", "definitions": "Strain and stress are positive in tension. The conventional cell's a lies along x and its b in the plane of x and y, and tensors are listed as xx, yy, zz, yz, xz and xy. The elastic dipole is minus the formation energy's slope in the strain, with the atoms' chemical potentials fixed. The relaxation volume is that energy's slope in the pressure, where 1 Å³ is 6.24 meV/GPa. It's the crystal's change of volume at a fixed number of sites. An atom's listed neighbours are only its nearest, and may leave out bonds that are over about a tenth longer. So these volumes and the series leave out the new site that a vacancy's atom may take elsewhere, which its formation volume and enthalpy would include. A charged defect's values depend on where its electrons go, and have the Fermi level tied to the valence band's top unless they name the conduction band. Where a strain splits either edge, dipoles and slopes take its mean, while the series takes the highest valence state and the lowest conduction one. Under biaxial strain the crystal is a film on the named plane with a free face, and under uniaxial stress a bar along the named direction with free sides, both by linear elasticity. Slopes are for the printed orientation under each equivalent plane or direction. The series takes at each sign the one that lowers the energy most, as if the defect could turn. Each charge is oriented and turned by itself, so the difference of two charges' printed slopes needn't be a level's. The values hold only for the printed form and its copies under the host's symmetry. Any form on an unlike site or along an unlike bond wasn't strained, though it can lie close in energy and have slopes of the other sign.", "notes": ["By the search it can also take the charge +1 and +2, at which it wasn't strained.", "All the methods share a supercell and k-point that needn't have the host's symmetry. Where an unpaired electron has nearly equal orbitals to choose from, that can pick one or turn the dipole."], "host_crystal": {"space_group": "I4_1/amd", "a_b_c_Å": {"HSE06": [6.616, 6.616, 5.966], "DD-r²SCAN": [6.585, 6.585, 5.952], "r²SCAN": [6.623, 6.623, 5.988]}, "volume_per_atom_Å3": {"HSE06": 10.88, "DD-r²SCAN": 10.75, "r²SCAN": 10.94}, "bulk_modulus_GPa": {"HSE06": 223, "DD-r²SCAN": 238, "r²SCAN": 223}, "elastic_constants_in_HSE06_GPa": {"C11": 415, "C12": 65, "C13": 156, "C33": 491, "C44": 111, "C66": 50}, "band_gap_eV": {"HSE06": 6.49, "DD-r²SCAN": 7.79, "r²SCAN": 5.24}, "gap_under_pressure_meV_per_GPa": {"HSE06": 27.5, "DD-r²SCAN": 26.8, "r²SCAN": 27.6}, "dipole_to_add_per_unit_charge_for_the_conduction_band_in_HSE06_eV": [6.3, 6.3, 5.6, 0.0, 0.0, 0.0]}, "states": [{"charge": -2, "net_spin_μB": 0, "structure_in_HSE06": {"point_group_within_0.1_Å": "m", "in_words": "A site of Si, which in the perfect crystal has 4 neighbours at a mean 1.62 Å, is empty, with 3 O at 1.73 to 1.79 Å from its middle. A site of O, which in the perfect crystal has 3 neighbours at a mean 2.01 Å, is empty, with 2 Zr at 2.30 to 2.37 Å from its middle. The host's other largest moves are Zr by 0.33 Å.", "nearest_atoms_Å": ["O 1.31 0.56 1.67", "O -1.31 0.55 1.67", "O 0.00 1.82 -0.79", "Zr 0.00 -2.87 -0.96", "Zr 0.00 0.81 -2.45", "Zr 0.00 0.60 3.19"]}, "elastic_dipole_eV": {"HSE06": [4.9, 12.8, 11.8, -4.5, 0.0, 0.0], "DD-r²SCAN": [4.3, 12.4, 11.4, -4.7, 0.0, 0.0], "r²SCAN": [4.2, 11.5, 10.7, -4.4, 0.0, 0.0]}, "relaxation_volume_Å3": {"HSE06": 6.8, "DD-r²SCAN": 6.0, "r²SCAN": 6.1}, "relaxation_volume_with_the_Fermi_level_at_the_conduction_band_Å3": {"HSE06": -2.0, "DD-r²SCAN": -2.6, "r²SCAN": -2.8}, "slopes_of_the_formation_energy": {"meV_per_%_of_biaxial_strain": {"(0 0 1)": {"HSE06": -103, "DD-r²SCAN": -94, "r²SCAN": -89}}, "meV_per_%_of_strain_under_uniaxial_stress": {"[1 0 0]": {"HSE06": -8, "DD-r²SCAN": -2, "r²SCAN": -4}, "[0 1 0]": {"HSE06": -90, "DD-r²SCAN": -88, "r²SCAN": -81}}}}, {"charge": -3, "net_spin_μB": 1, "structure_in_HSE06": {"point_group_within_0.04_Å": "m", "in_words": "A site of Si, which in the perfect crystal has 4 neighbours at a mean 1.62 Å, is empty, with 3 O at 1.75 to 1.76 Å from its middle. A site of O, which in the perfect crystal has 3 neighbours at a mean 2.01 Å, is empty, with 2 Zr at 2.17 to 2.26 Å from its middle. The host's other largest moves are Zr by 0.33 Å. The largest moments, in μB, are 0.53 on Zr and 0.23 on Zr.", "nearest_atoms_Å": ["O -1.31 0.57 1.68", "O 1.31 0.57 1.68", "O 0.00 1.82 -0.74", "Zr 0.00 -2.73 -1.01", "Zr 0.00 0.70 -2.39", "Zr 0.00 0.60 3.19"]}, "elastic_dipole_eV": {"HSE06": [10.7, 12.0, 20.3, -2.8, 0.0, 0.0], "DD-r²SCAN": [10.2, 11.3, 20.4, -3.0, 0.0, 0.0], "r²SCAN": [9.7, 11.0, 19.2, -2.5, 0.0, 0.0]}, "relaxation_volume_Å3": {"HSE06": 9.5, "DD-r²SCAN": 8.6, "r²SCAN": 8.8}, "relaxation_volume_with_the_Fermi_level_at_the_conduction_band_Å3": {"HSE06": -3.8, "DD-r²SCAN": -4.3, "r²SCAN": -4.5}, "slopes_of_the_formation_energy": {"meV_per_%_of_biaxial_strain": {"(0 0 1)": {"HSE06": -99, "DD-r²SCAN": -85, "r²SCAN": -84}}, "meV_per_%_of_strain_under_uniaxial_stress": {"[1 0 0]": {"HSE06": -40, "DD-r²SCAN": -35, "r²SCAN": -34}, "[0 1 0]": {"HSE06": -54, "DD-r²SCAN": -46, "r²SCAN": -46}}}}], "levels": [{"transition": "(-2/-3)", "above_the_valence_band_eV": {"HSE06": 5.8, "DD-r²SCAN": 6.44, "r²SCAN": 4.84}, "growth_of_its_distance_from_the_valence_band_meV_per_GPa": {"HSE06": 17, "DD-r²SCAN": 16, "r²SCAN": 17}, "growth_of_its_distance_from_the_conduction_band_meV_per_GPa": {"HSE06": 11, "DD-r²SCAN": 11, "r²SCAN": 11}}], "agreement_of_the_methods": "Each of the defect's volumes and slopes has 3 methods. Of the 11 that aren't close to zero, they agree on every sign, and their range is a median 14% of the largest size. They agree on the order of the charges' volumes.", "series_in_HSE06": {"hydrostatic_pressure": {"volume_change_%": [-1.5, 0.0, 1.5], "pressure_GPa": [3.49, 0.0, -3.21], "band_gap_eV": [6.585, 6.493, 6.4], "charge_-2": {"change_in_formation_energy_meV": [122, 0, -159], "mean_distance_from_an_empty_site_of_Si_to_its_neighbours_Å": [1.725, 1.753, 1.781], "mean_distance_from_an_empty_site_of_O_to_its_neighbours_Å": [2.311, 2.337, 2.364]}, "charge_-3": {"change_in_formation_energy_meV": [177, 0, -214], "mean_distance_from_an_empty_site_of_Si_to_its_neighbours_Å": [1.723, 1.75, 1.778], "mean_distance_from_an_empty_site_of_O_to_its_neighbours_Å": [2.188, 2.215, 2.243]}, "(-2/-3)_above_the_valence_band_eV": [5.856, 5.801, 5.745]}, "biaxial_strain_on_(0 0 1)": {"strain_%": [-2.0, -1.0, 0.0, 1.0, 2.0], "stress_GPa": [-8.5, -4.03, 0.0, 3.61, 6.8], "volume_change_per_unit_strain": 1.37, "band_gap_eV": [6.677, 6.583, 6.493, 6.401, 6.307], "rise_of_the_valence_top_beyond_its_mean_slope_meV": [0, 2, 0, 2, 7], "charge_-2": {"change_in_formation_energy_meV": [129, 80, 0, -125, -287], "mean_distance_from_an_empty_site_of_Si_to_its_neighbours_Å": [1.715, 1.734, 1.753, 1.769, 1.784], "mean_distance_from_an_empty_site_of_O_to_its_neighbours_Å": [2.296, 2.316, 2.337, 2.358, 2.38]}, "charge_-3": {"change_in_formation_energy_meV": [131, 76, 0, -124, -282], "mean_distance_from_an_empty_site_of_Si_to_its_neighbours_Å": [1.713, 1.732, 1.75, 1.766, 1.78], "mean_distance_from_an_empty_site_of_O_to_its_neighbours_Å": [2.178, 2.197, 2.215, 2.233, 2.251]}, "(-2/-3)_above_the_valence_band_eV": [5.803, 5.797, 5.801, 5.803, 5.806]}, "uniaxial_stress_along_[1 0 0]_unless_another_is_named": {"strain_%": [-1.0, 0.0, 1.0], "stress_GPa": [-3.79, 0.0, 3.49], "volume_change_per_unit_strain": 0.65, "band_gap_eV": [6.536, 6.493, 6.449], "charge_-2": {"direction": ["[1 0 0]", null, "[0 1 0]"], "change_in_formation_energy_meV": [-2, 0, -100], "mean_distance_from_an_empty_site_of_Si_to_its_neighbours_Å": [1.744, 1.753, 1.76], "mean_distance_from_an_empty_site_of_O_to_its_neighbours_Å": [2.344, 2.337, 2.364]}, "charge_-3": {"direction": ["[1 0 0]", null, "[0 1 0]"], "change_in_formation_energy_meV": [33, 0, -65], "mean_distance_from_an_empty_site_of_Si_to_its_neighbours_Å": [1.741, 1.75, 1.756], "mean_distance_from_an_empty_site_of_O_to_its_neighbours_Å": [2.221, 2.215, 2.239]}, "(-2/-3)_above_the_valence_band_eV": [5.835, 5.801, 5.836]}}, "run_times": ["HSE06 relaxation and search for lower states of the perfect supercell, in the DFT code (180 atoms): 40 s on one H100.", "HSE06 relaxation and search for lower states, in the DFT code, 2 runs (178 atoms): 1,323 to 2,159 s each on 16 vCPUs (AMD EPYC 9755, Intel Xeon).", "HSE06 relaxations and searches for lower states under strain of the perfect supercell, in the DFT code, 4 runs (180 atoms): 57 to 122 s each on one H200.", "HSE06 relaxations and searches for lower states under strain, in the DFT code, 2 runs (178 atoms): 8,123 to 8,254 s each on 16 vCPUs (AMD EPYC).", "DD-r²SCAN relaxation and search for lower states of the perfect supercell, in the DFT code (180 atoms): 60 s on one H100.", "DD-r²SCAN relaxation and search for lower states, in the DFT code, 2 runs (178 atoms): 1,579 to 3,081 s each on 16 vCPUs (AMD EPYC, Intel Xeon).", "r²SCAN relaxation and search for lower states of the perfect supercell, in the DFT code (180 atoms): 416 s on 8 vCPUs (AMD EPYC).", "r²SCAN relaxation and search for lower states, in the DFT code, 2 runs (178 atoms): 286 to 300 s each on 8 vCPUs (Intel Xeon)."]}